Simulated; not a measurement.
{"formula": "CaZrGeO5", "space_group": "C2/c", "property": "effective masses", "method": {"name": "r²SCAN without spin–orbit coupling or phonons, as the bare bands' conductivity masses, averaged over each edge's carriers at 300 K", "program": "The DFT code and BoltzTraP2 26.3.1", "known_error": "In our tests against HSE06 with spin–orbit coupling, r²SCAN's mean masses were 8% off for the electrons of 12 semiconductors and 13% off for the holes of nine, which were mostly too light."}, "notes": ["A carrier's mass is the harmonic mean over directions.", "The distance to the next band is the least at one k-point, among the states within 0.1 eV of the edge.", "The remaining notes are on the crystal's structure and ground state.", "The gap in r²SCAN is typically 20 to 30% too narrow, by our tests."], "values": {"electron_mass_mₑ": 0.57, "electron_masses_by_direction_mₑ": {"along b": 0.5, "at 5° from [101]": 0.56, "at 10° from [10−1]": 0.67}, "electron_density_of_states_mass_mₑ": 0.55, "effective_density_of_conduction_states_at_300_K_per_cm3": 1e+19, "conduction_bottom_at": "Γ", "distance_to_the_next_conduction_band_eV": 0.52, "hole_mass_mₑ": 1.4, "hole_masses_by_direction_mₑ": {"along c": 0.47, "normal to the bc plane": 27, "along b": 36}, "hole_density_of_states_mass_mₑ": 5.6, "effective_density_of_valence_states_at_300_K_per_cm3": 3.3e+20, "valence_top_at": "Γ", "distance_to_the_next_valence_band_eV": 0.06}, "structure": {"cell": {"a": 6.84, "b": 9.148, "c": 7.455, "beta": 113.18}, "sites": [["Ca", "4e", 0, 0.3305, 0.25], ["Zr", "4a", 0, 0, 0], ["Ge", "4e", 0, 0.6784, 0.25], ["O", "4e", 0, 0.0854, 0.25], ["O", "8f", 0.113, 0.2111, 0.6231], ["O", "8f", 0.1778, 0.4425, 0.9181]], "relaxed_in": "r²SCAN", "starting_structure": "a guess, made by putting other elements into a known structure and scaling its cell"}, "ground_state": {"method": "r²SCAN", "program": "dft", "energy_above_hull_meV_per_atom": 13, "magnetic_order": "none"}, "run_times": {"this_property": ["r²SCAN single point with band energies, 5 runs (16 atoms, 45 k-points): from 9 s (bands at 88 k-points) to 22 s (bands at 320 k-points) on 16 vCPUs (AMD EPYC), summing to 78 s.", "BoltzTraP2, band interpolation and Boltzmann transport (16 atoms, 5 bands, 611 irreducible k-points): 7 s on 4 vCPUs (AMD EPYC).", "Together these used 21 vCPU-minutes."]}}